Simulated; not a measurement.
{"series": "Adsorption of NF3 on monoclinic HfO₂(-111)", "what_changes": "how the surface is ended", "about": "These values are gathered from the members' own records, and the series may have further members that aren't given here. A pair of members is compared in the methods that have both. The methods disagree on it if two put it in opposite orders, each by more than any stated margin, and it's otherwise too close to tell if one is within that margin. Signs are counted likewise. A percentage is null where the mean size is within the margin. Agreement between methods doesn't show that they're right.", "quantities": [{"quantity": "adsorption energy, in eV", "methods_and_checks": ["Plane-wave PAW DFT, with one adsorbate in a periodic slab's cell. A learned potential proposed the poses, r²SCAN+rVV10 relaxed the best, and the other functionals took its lowest structure, which they relaxed again on metals and left as it was elsewhere, so another form may be lower in them. Each value is for the lowest structure found in which the adsorbate stays whole, counted from the clean slab and the free adsorbate, and is negative for binding. A member that reacted in every start, or in effect in its lowest structure, is missing. Reactions weren't searched for and no barrier was calculated, so a member with no remark on a lower product may be only metastable too. Members can also differ in their cell, as each one's coverage shows, and unlike surfaces in their slab's thickness and in how fully they're ended."], "members": [{"member": "bare monoclinic HfO₂(-111)", "note": "0.8 per nm²; N bonded to the surface's Hf at 2.58 Å; the search also met a lower product of a reaction, at -6.27 eV in r²SCAN+rVV10; its class is unchecked against measurements", "r²SCAN+rVV10": -0.51, "rev-vdW-DF2": -0.35, "RPBE-D3": -0.2, "HSE06-D3": -0.41, "ωB97M-V": -0.5}, {"member": "chlorinated monoclinic HfO₂(-111), with 2.3 terminal Cl and 6.9 bridging Cl per nm²", "note": "0.8 per nm²; no bond to the surface; its class is unchecked against measurements", "r²SCAN+rVV10": -0.22, "rev-vdW-DF2": -0.16, "RPBE-D3": -0.11, "HSE06-D3": -0.17, "ωB97M-V": -0.22}, {"member": "fluorinated monoclinic HfO₂(-111), with 18.3 F per nm²", "note": "0.8 per nm²; N partly bonded to the surface's Hf at 3.12 Å; counted from a metastable form of the clean slab; its class is unchecked against measurements", "r²SCAN+rVV10": -0.34, "rev-vdW-DF2": -0.17, "RPBE-D3": -0.02, "HSE06-D3": -0.22, "ωB97M-V": -0.33}, {"member": "hydroxylated monoclinic HfO₂(-111), with 2.3 terminal OH and 2.3 bridging OH per nm²", "note": "0.8 per nm²; N bonded to the surface's Hf at 2.71 Å, hydrogen-bonded; the search also met a lower product of a reaction, at -4.36 eV in r²SCAN+rVV10; its class is unchecked against measurements", "r²SCAN+rVV10": -0.5, "rev-vdW-DF2": -0.32, "RPBE-D3": -0.17, "HSE06-D3": -0.37, "ωB97M-V": -0.49}, {"member": "hydroxylated monoclinic HfO₂(-111), with 2.3 terminal OH, 2.3 bridging OH and 2.3 H₂O per nm²", "note": "0.8 per nm²; N bonded to the surface's Hf at 2.69 Å; the search also met a lower product of a reaction, at -5.01 eV in r²SCAN+rVV10; its class is unchecked against measurements", "r²SCAN+rVV10": -0.48, "rev-vdW-DF2": -0.28, "RPBE-D3": -0.14, "HSE06-D3": -0.31, "ωB97M-V": -0.44}], "agreement": {"margin": 0.05, "all methods": {"on_each_member's_sign": {"agree": 4, "disagree": 0, "too_close_to_tell": 1}, "on_each_pair's_order": {"agree": 5, "disagree": 1, "too_close_to_tell": 4}}, "rev-vdW-DF2 against r²SCAN+rVV10": {"on_each_member's_sign": {"agree": 5, "disagree": 0}, "on_each_pair's_order": {"agree": 6, "disagree": 0, "too_close_to_tell": 4}, "mean_difference": 0.154, "mean_absolute_difference_as_percent_of_the_mean_size": 37.6, "mean_absolute_difference_in_changes_between_members_as_percent_of_their_mean_size": 40.5}, "RPBE-D3 against r²SCAN+rVV10": {"on_each_member's_sign": {"agree": 4, "disagree": 0, "too_close_to_tell": 1}, "on_each_pair's_order": {"agree": 5, "disagree": 1, "too_close_to_tell": 4}, "mean_difference": 0.282, "mean_absolute_difference_as_percent_of_the_mean_size": 68.8, "mean_absolute_difference_in_changes_between_members_as_percent_of_their_mean_size": 64.9}, "HSE06-D3 against r²SCAN+rVV10": {"on_each_member's_sign": {"agree": 5, "disagree": 0}, "on_each_pair's_order": {"agree": 6, "disagree": 0, "too_close_to_tell": 4}, "mean_difference": 0.114, "mean_absolute_difference_as_percent_of_the_mean_size": 27.8, "mean_absolute_difference_in_changes_between_members_as_percent_of_their_mean_size": 36.5}, "ωB97M-V against r²SCAN+rVV10": {"on_each_member's_sign": {"agree": 5, "disagree": 0}, "on_each_pair's_order": {"agree": 7, "disagree": 0, "too_close_to_tell": 3}, "mean_difference": 0.014, "mean_absolute_difference_as_percent_of_the_mean_size": 3.4, "mean_absolute_difference_in_changes_between_members_as_percent_of_their_mean_size": 10.8}}}]}